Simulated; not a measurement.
{"formula": "Ca5Sb2As", "space_group": "Pnma", "property": "magnetic ground state among collinear orders", "method": {"name": "r²SCAN+rVV10", "program": "dft", "known_error": "On insulators without a U in our tests, it told rightly whether a magnet has a net moment or is an antiferromagnet in 124 of 135, missed measured ordered moments by 0.4 μB on average, and gave an order to 9 of 22 that really have none. Its competing phases and elements may have used any of our builds. Put on one zero, their energies agreed within 0.13 meV per atom in nine of ten, but about one magnetic run in fifty ended in another state."}, "notes": ["The moments are spins alone, and a site's is that within a sphere whose radius is about 0.4 of its atom's shortest bond.", "A label such as Ca1 counts that element's sites, in the structure's order.", "The values leave out spin–orbit coupling."], "caution": "Some of these results are doubtful; see the notes after them.", "structure": {"cell": {"a": 12.34, "b": 9.287, "c": 8.107}, "sites": [["Ca", "4c", 0.0034, 0.25, 0.0426], ["Ca", "4c", 0.2176, 0.25, 0.3316], ["Ca", "4c", 0.2945, 0.25, 0.8605], ["Ca", "8d", 0.0721, 0.0389, 0.6872], ["Sb", "8d", 0.1712, 0.5118, 0.0678], ["As", "4c", 0.4846, 0.25, 0.0748]], "relaxed_in": "r²SCAN+rVV10", "starting_structure": "a guess, made by putting other elements into another crystal's structure, and relaxing or resizing it with learned potentials"}, "values": {"magnetic_order": "antiferromagnetic", "kind_of_order_is_decided_in_this_method": true, "net_moment_μB_per_formula_unit": 0.0, "site_moments_μB": {"Ca1": [0.06, -0.06], "Ca3": [0.04, -0.04], "Ca4": [0.06, -0.06], "Sb": [0.01, -0.01, 0.0], "As": [0.01, -0.01]}, "list_of_orders": [{"order": "the ground state's order (spins opposed in 1/4 of the Ca1–Ca4 pairs at 3.59 Å, half of the Ca3–Ca4 pairs at 3.97 Å and all of the Ca1–Ca4 pairs at 5.65 Å)", "energy_meV_per_magnetic_atom": -2.6}, {"order": "spins opposed in 1/4 of the Ca1–Ca4 pairs at 3.59 Å, half of the Ca3–Ca4 pairs at 3.97 Å and none of the Ca1–Ca4 pairs at 5.65 Å", "energy_meV_per_magnetic_atom": -2.4}, {"order": "spins opposed in 1/4 of the Ca1–Ca4 pairs at 3.59 Å, all of the Ca3–Ca4 pairs at 3.97 Å and all of the Ca1–Ca4 pairs at 5.65 Å", "energy_meV_per_magnetic_atom": -1.9}, {"order": "parallel spins", "energy_meV_per_magnetic_atom": 0}]}, "ground_state": {"method": "r²SCAN+rVV10", "program": "dft", "energy_above_hull_meV_per_atom": 0}, "notes_on_the_results": {"notes": ["By their coarse meshes of k-points, the list's energies can be several meV off.", "Spins are opposed in 1/4 of the Ca1–Ca4 pairs at 3.59 Å and in half of the Ca4–Ca4 pairs at 3.59 Å. Each spin is spread over several atoms or lies between them. The spin density's absolute value adds up to 0.94 μB per formula unit, and the moments within atomic spheres, without their signs, to 0.24. The state that counts as parallel spins has a net moment of 1.00 μB per formula unit.", "This is the lowest state found from 30 collinear starts. The list's distances and energies, per magnetic atom, are from rougher runs with fewer k-points, on the structure relaxed from parallel spins. With the full k-points, and relaxed only where that promised a gain, this state lies 1.3 meV per magnetic atom below parallel spins. Relaxing this order promised next to no gain, so its structure is the one to which the parallel start relaxed. Most of the moment lies outside the spheres of the atoms that count as magnetic, so these energies aren't couplings between those atoms' spins. The list leaves out the starts that lost their opposed spins, or that were compared only on other k-points, and some higher states. On the structure relaxed from parallel spins, this order lies 1.3 meV per magnetic atom below them with the full k-points, and 1.3 below them with a finer mesh. The atoms that count as magnetic here are 4/5 of the Ca.", "Where a spin is spread over several atoms, as here, the gap in r²SCAN+rVV10 was typically about half of HSE06's in our tests.", "Another opposed order of its spins, which wasn't relaxed, may lie as low, and would have somewhat different moments and bands."]}}